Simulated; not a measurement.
{"formula": "FrCrN2", "space_group": "Fd-3m", "property": "magnetocrystalline anisotropy and orbital moments", "method": {"name": "r²SCAN with spin–orbit coupling, by second variation with a local stand-in for r²SCAN's exchange–correlation kernel in the spins' response", "program": "dft", "known_error": "We haven't tested its orbital moments against measurements."}, "notes": ["Orbital moments are means over a site's atoms, within atomic spheres, in second variation, and positive where parallel to the atom's spin.", "The finest k-mesh has 343 points, with 87 empty bands and a smearing of 0.1 eV.", "The remaining notes are on the crystal's structure and ground state.", "Nearly all the compounds of Fr from which the hull is built are copies of like elements' compounds, so a missing competing phase is likelier than usual.", "r²SCAN can give a metal moments that are too large, or that the real one lacks, and can choose the wrong order."], "caution": "The crystal's structure or ground state is in some doubt; see the notes after the results.", "values": {"anisotropy_constant_MJ_per_m3": null, "spin_magnetisation_T": 0.16, "orbital_moments_μB": {"spins along a": {"Cr": -0.015}}}, "structure": {"origin_choice": 2, "cell": {"a": 8.264}, "sites": [["Fr", "8a", 0.125, 0.125, 0.125], ["Cr", "8b", 0.375, 0.375, 0.375], ["N", "16d", 0.5, 0.5, 0.5]], "relaxed_in": "r²SCAN", "starting_structure": "a guess, made by putting other elements into another crystal's structure, with its cell estimated from like compounds, by learned potentials and a fit to DFT's volumes"}, "ground_state": {"method": "r²SCAN", "program": "dft", "energy_above_hull_meV_per_atom": 3, "magnetic_order": "ferromagnetic"}, "notes_on_the_results": {"notes": ["Spin–orbit coupling is added to the collinear state by second variation. In r²SCAN the spin moments within atomic spheres are Cr 1.05, N −0.17 μB.", "The crystal and its order are cubic, so to second order in the coupling no direction is favoured. The fourth-order constant that is left isn't calculated. In a metal it is usually some hundredths of a MJ/m³, but can be much more where an atom has a large orbital moment.", "The remaining notes are on the crystal's structure and ground state.", "The Cr ions lie on a symmetry axis and, by a rough count from the net moment, may have their d level partly filled, and no run started from a Jahn–Teller distortion that alternates from ion to ion. So r²SCAN could have missed a gap that needs such a distortion, or an order of the orbitals or charges."]}, "run_times": {"this_property": ["r²SCAN single point with force-theorem magnetic anisotropy (8 atoms, 7×7×7 k-mesh, spin-polarised): 60 s on 4 vCPUs (Intel Xeon)."]}}